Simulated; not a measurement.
{"formula": "Bi25O35(AsO4)", "space_group": "P1", "property": "orbital make-up of the electronic states", "method": {"name": "r²SCAN, with Löwdin's projections of the states", "program": "our DFT code", "known_error": "In our tests on 61 crystals, our DFT code and VASP agreed within 0.05 eV on a centre and 1 point on a share nine times in ten, but another choice of orbitals often changes a share by 10 to 60% of itself, and typically moves a centre by 0.1 eV, or by 0.3 for an early metal's d and 0.7 for a metal's p."}, "notes": ["Our DFT code projects the states on free atoms' orbitals, made orthogonal by Löwdin's method, and our own script averages over energy, so counts and shares are approximate.", "A shell's centre is the mean energy of the middle 80% of its filled states, over all its element's atoms, and its marks are the means around their 10% and 90% points. Its count includes its share of the bonds, so a formally empty shell has one too.", "What a shell has below the lowest energy that is counted, as in the 2s bands of N, O and F, is left out, so its count can be short.", "Energies are from the Fermi level, and states are counted down to −12 eV, or −17 for Bi 6s and As 4s. A shell may have gaps between its marks, so its centre is a mean and needn't be a level. Weight in a distant band can pull a mark far out, and the centre too.", "Densities of states are of both spins, and are converged to about 5%, except beside narrow peaks and in dips. Those at the Fermi level are averaged over about 0.1 eV, so beside a steep edge they take in its tail.", "The rest of the states lies in shells that aren't named, such as most elements' outer s, or in no orbital, as between the atoms.", "These states are calculated without spin–orbit coupling, which would split Bi 6p."], "caution": "The crystal's structure or ground state is in some doubt; see the notes after the results.", "structure": {"cell": {"a": 8.931, "b": 8.943, "c": 14.492, "alpha": 90.3, "beta": 90.35, "gamma": 109.74}, "sites": [["Bi", "1a", 0, 0, 0], ["Bi", "1a", 0.0009, 0.6707, 0.5268], ["Bi", "1a", 0.0014, 0.6615, 0.1719], ["Bi", "1a", 0.0905, 0.9031, 0.7522], ["Bi", "1a", 0.1301, 0.4449, 0.356], ["Bi", "1a", 0.158, 0.1175, 0.5233], ["Bi", "1a", 0.2091, 0.061, 0.2706], ["Bi", "1a", 0.237, 0.732, 0.9466], ["Bi", "1a", 0.249, 0.4078, 0.1135], ["Bi", "1a", 0.2838, 0.311, 0.8538], ["Bi", "1a", 0.3354, 0.6497, 0.6956], ["Bi", "1a", 0.4043, 0.8632, 0.4249], ["Bi", "1a", 0.4687, 0.8323, 0.1752], ["Bi", "1a", 0.4882, 0.4921, 0.4983], ["Bi", "1a", 0.492, 0.1656, 0.0216], ["Bi", "1a", 0.5034, 0.1713, 0.676], ["Bi", "1a", 0.5891, 0.3891, 0.2516], ["Bi", "1a", 0.6365, 0.9431, 0.8513], ["Bi", "1a", 0.659, 0.6256, 0.0187], ["Bi", "1a", 0.7097, 0.5691, 0.7732], ["Bi", "1a", 0.7291, 0.2346, 0.4512], ["Bi", "1a", 0.78, 0.7983, 0.3447], ["Bi", "1a", 0.8422, 0.1544, 0.1894], ["Bi", "1a", 0.9035, 0.3639, 0.9318], ["Bi", "1a", 0.9551, 0.3203, 0.6773], ["As", "1a", 0.7331, 0.8954, 0.5987], ["O", "1a", 0.0065, 0.3695, 0.0954], ["O", "1a", 0.0289, 0.5758, 0.6548], ["O", "1a", 0.0349, 0.1968, 0.9001], ["O", "1a", 0.0447, 0.203, 0.2846], ["O", "1a", 0.1288, 0.8928, 0.5971], ["O", "1a", 0.1682, 0.9499, 0.9166], ["O", "1a", 0.163, 0.9699, 0.41], ["O", "1a", 0.1853, 0.4618, 0.7848], ["O", "1a", 0.2282, 0.6549, 0.474], ["O", "1a", 0.2301, 0.7668, 0.0972], ["O", "1a", 0.2284, 0.1392, 0.7286], ["O", "1a", 0.2329, 0.1747, 0.0836], ["O", "1a", 0.2957, 0.3451, 0.4094], ["O", "1a", 0.297, 0.8312, 0.7736], ["O", "1a", 0.3086, 0.8246, 0.2842], ["O", "1a", 0.3177, 0.496, 0.9821], ["O", "1a", 0.414, 0.1939, 0.5434], ["O", "1a", 0.4752, 0.875, 0.9682], ["O", "1a", 0.5022, 0.4017, 0.718], ["O", "1a", 0.5226, 0.0785, 0.1541], ["O", "1a", 0.5321, 0.6924, 0.3999], ["O", "1a", 0.5343, 0.6953, 0.7938], ["O", "1a", 0.5403, 0.8881, 0.5984], ["O", "1a", 0.6037, 0.3917, 0.0965], ["O", "1a", 0.6646, 0.4465, 0.4185], ["O", "1a", 0.6613, 0.47, 0.91], ["O", "1a", 0.6798, 0.9565, 0.2856], ["O", "1a", 0.7165, 0.6338, 0.2282], ["O", "1a", 0.7298, 0.1565, 0.9758], ["O", "1a", 0.7305, 0.2887, 0.5975], ["O", "1a", 0.7387, 0.7068, 0.596], ["O", "1a", 0.7985, 0.332, 0.2729], ["O", "1a", 0.7945, 0.8418, 0.9093], ["O", "1a", 0.8059, 0.3306, 0.7859], ["O", "1a", 0.8244, 0.9933, 0.5029], ["O", "1a", 0.8282, 0.9913, 0.6947], ["O", "1a", 0.9113, 0.6856, 0.0409], ["O", "1a", 0.974, 0.3699, 0.468], ["O", "1a", 0.9966, 0.8919, 0.2189]], "relaxed_in": "r²SCAN", "starting_structure": "a guess, made by putting other elements into another crystal's structure, and relaxing or resizing it with learned potentials"}, "values": {"filled_shells": {"Bi 6s": {"electrons_per_atom": 1.7, "centre_eV": -11.16, "lower_mark_eV": -13.0, "upper_mark_eV": -4.1}, "Bi 6p": {"electrons_per_atom": 1.4, "centre_eV": -6.13, "lower_mark_eV": -7.7, "upper_mark_eV": -3.6}, "As 4s": {"electrons_per_atom": 0.5, "centre_eV": -11.33, "lower_mark_eV": -12.2, "upper_mark_eV": -10.6}, "As 4p": {"electrons_per_atom": 1.2, "centre_eV": -7.87, "lower_mark_eV": -8.1, "upper_mark_eV": -5.8}, "O 2p": {"electrons_per_atom": 4.8, "centre_eV": -5.25, "lower_mark_eV": -7.4, "upper_mark_eV": -3.7}}, "states_at_the_fermi_level_per_eV_per_atom": 0.17, "mean_states_per_eV_per_atom_in_ranges_from_the_fermi_level": {"−1.5 to 0 eV": 0.02, "−0.3 to 0 eV": 0.1, "0 to 0.3 eV": 0.17, "0 to 1.5 eV": 0.33}, "shares_at_the_fermi_level_percent": {"Bi 6p": 65, "O 2p": 15, "Bi 6s": 4, "the rest": 15}, "states_at_the_fermi_level_per_eV_per_atom_of_its_element": {"Bi 6s": 0.018, "Bi 6p": 0.29, "As 4s": 0.001, "As 4p": 0.004, "O 2p": 0.043}}, "ground_state": {"method": "r²SCAN", "program": "our DFT code", "energy_above_hull_meV_per_atom": 30, "magnetic_order": "none"}, "notes_on_the_results": {"notes": ["Within 1.5 eV of the Fermi level the density of states, per eV and atom and averaged over about 0.1 eV, is highest (0.50) at the upper end of that range. Unaveraged, it is under 0.002, as in a gap or a very light band, from about −3.02 to −0.27 eV.", "The remaining notes are on the crystal's structure and ground state.", "The ground state's Fermi level lies about 0.3 eV above a gap of about 2.8 eV, with 2 electrons between them for every 65 atoms. A functional without exact exchange, or a high symmetry, can spread out a carrier that the real crystal traps."]}, "run_times": {"this_property": ["Our DFT code, r²SCAN single point with density of states (65 atoms, 75 k-points, 320-point k-mesh for the density of states): 62 min on 16 vCPUs (Intel Xeon)."]}}